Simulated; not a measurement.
{"formula": "SrAl", "space_group": "Pmmn", "property": "orbital make-up of the electronic states", "method": {"name": "r²SCAN, with Löwdin's projections of the states", "program": "our DFT code", "known_error": "In our tests on 61 crystals, our DFT code and VASP agreed within 0.05 eV on a centre and 1 point on a share nine times in ten, but another choice of orbitals often changes a share by 10 to 60% of itself, and typically moves a centre by 0.1 eV, or by 0.3 for an early metal's d and 0.7 for a metal's p."}, "notes": ["Our DFT code projects the states on free atoms' orbitals, made orthogonal by Löwdin's method, and our own script averages over energy, so counts and shares are approximate.", "A shell's centre is the mean energy of the middle 80% of its filled states, over all its element's atoms, and its marks are the means around their 10% and 90% points. Its count includes its share of the bonds, so a formally empty shell has one too.", "Energies are from the Fermi level, and states are counted down to −17 eV. A shell may have gaps between its marks, so its centre is a mean and needn't be a level. Weight in a distant band can pull a mark far out, and the centre too.", "Densities of states are of both spins, and are converged to about 5%, except beside narrow peaks and in dips. Those at the Fermi level are averaged over about 0.1 eV, so beside a steep edge they take in its tail.", "The rest of the states lies in shells that aren't named, such as most elements' outer s, or in no orbital, as between the atoms. Most metals' empty p shells aren't projected on, so their neighbours' counts and shares take in part of that weight.", "The empty d shell of Sr is projected on for the shares, and not for the counts.", "The d shell of Sr is wide enough to take in part of the neighbours' states, so its weight at the Fermi level can be too high."], "caution": "The crystal's structure or ground state is in some doubt; see the notes after the results.", "values": {"filled_shells": {"Al 3p": {"electrons_per_atom": 2.8, "centre_eV": -2.01, "lower_mark_eV": -5.3, "upper_mark_eV": -0.5}}, "states_at_the_fermi_level_per_eV_per_atom": 0.42, "mean_states_per_eV_per_atom_in_ranges_from_the_fermi_level": {"−1.5 to 0 eV": 0.57, "−0.3 to 0 eV": 0.39, "0 to 0.3 eV": 0.6, "0 to 1.5 eV": 0.66}, "shares_at_the_fermi_level_percent": {"Sr 4d": 55, "Al 3p": 30, "the rest": 15}, "states_at_the_fermi_level_per_eV_per_atom_of_its_element": {"Sr 4d": 0.46, "Al 3p": 0.26}}, "structure": {"origin_choice": 2, "cell": {"a": 5.892, "b": 9.986, "c": 10.314}, "sites": [["Sr", "2a", 0.25, 0.25, -0.0009], ["Sr", "4e", 0.25, 0.0656, 0.4164], ["Sr", "4e", 0.25, 0.5514, 0.8125], ["Al", "2b", 0.25, 0.75, 0.5407], ["Al", "4e", 0.25, 0.6132, 0.135], ["Al", "4f", 0.0052, 0.25, 0.6847]], "relaxed_in": "r²SCAN", "starting_structure": "a guess, made by putting other elements into another crystal's structure, and relaxing or resizing it with learned potentials"}, "ground_state": {"method": "r²SCAN", "program": "our DFT code", "energy_above_hull_meV_per_atom": 15, "magnetic_order": "ferromagnetic", "kind_of_order_is_decided_in_this_method": false}, "notes_on_the_results": {"notes": ["Within 1.5 eV of the Fermi level the density of states, per eV and atom and averaged over about 0.1 eV, is highest (0.87) at +1.00 eV. Within 1.5 eV of the Fermi level it is lowest (0.34) at −0.10 eV.", "The remaining notes are on the crystal's structure and ground state.", "Learned potentials relaxed some other structures of this formula and put them higher, and DFT didn't calculate them, so one may still be lower.", "The magnetic order is undecided, since a rougher run with opposed spins, which are slight within the atomic spheres, ended near or below parallel spins and wasn't followed up. DFT often gives a metal weak moments that the real one lacks, so this one's may not be real."]}, "run_times": {"this_property": ["Our DFT code, r²SCAN single point with density of states, 8 runs (20 atoms, 539-point k-mesh for the density of states, spin-polarised): from 2.7 min (96 k-points) to 4.2 min (324 k-points) on 16 vCPUs (AMD EPYC), summing to 28 min.", "Of these, the runs added for the analysis of the shells (methods run: r²SCAN) used 3.7 vCPU-hours.", "Of these, the runs added for the analysis of the Fermi level (methods run: r²SCAN) used 3.7 vCPU-hours.", "A calculation may also rest on runs that weren't added for it."]}}